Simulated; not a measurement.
{"formula": "LaFeSiN", "space_group": "P4/nmm", "property": "Bader charges", "method": {"name": "r²SCAN, with Bader's analysis of the density", "program": "our DFT code", "known_error": "In our tests on over 100 crystals, our DFT code's and VASP's mean charges of an element differed by 0.01 e in the median, and by about 0.3 e at most, in perchlorates, where our DFT code's match a calculation with all the electrons."}, "notes": ["A Bader charge is not an oxidation state: in a salt it's usually smaller, and in an alloy it also counts how the atoms share the space.", "Our own script averages the atoms' charges, and gives any maximum of the density on a bond between two like atoms of a non-metal or metalloid to those atoms.", "Electrons between the atoms, as in an electride, count as an atom's unless the density has a maximum there.", "The remaining notes are on the crystal's structure and ground state.", "r²SCAN can give a metal moments that are too large, or that the real one lacks, and can choose the wrong order."], "values": {"mean_charges_e": {"La": 1.76, "Fe": -0.03, "Si": 0.33, "N": -2.06}, "mean_basin_volumes_Å3": {"La": 19.4, "Fe": 13.6, "Si": 13.7, "N": 15.6}}, "structure": {"origin_choice": 2, "cell": {"a": 3.797, "c": 8.634}, "sites": [["La", "2c", 0.25, 0.25, 0.3436], ["Fe", "2a", 0.75, 0.25, 0], ["Si", "2c", 0.25, 0.25, 0.839], ["N", "2c", 0.25, 0.25, 0.6336]], "relaxed_in": "r²SCAN", "starting_structure": "a guess, made by putting other elements into another crystal's structure, and relaxing or resizing it with learned potentials"}, "ground_state": {"method": "r²SCAN", "program": "our DFT code", "energy_above_hull_meV_per_atom": 0, "magnetic_order": "ferromagnetic"}, "run_times": {"this_property": ["Our DFT code, r²SCAN single point with Bader charges (8 atoms, 648 k-points, spin-polarised): 48 s on 4 vCPUs (AMD EPYC)."]}}